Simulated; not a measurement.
{"title": "Ordered monolayers of R–PO(OH)₂ (R = undec-10-enyl) on bare Mo(110)", "method": "Plane-wave PAW DFT in VASP 6.6.1, at 0 K with no vibrations. rev-vdW-DF2 relaxed the structures, and r²SCAN+rVV10, optB88-vdW and BEEF-vdW are single points on those. The three vdW-DFs use VASP's recommended PAW datasets at 500 eV, and r²SCAN+rVV10 harder ones at 600 eV. The single points have real-space projectors, a dipole correction and on a metal a finer mesh of k-points than the relaxations. Smearing is Gaussian, of 0.15 eV on a metal and otherwise 0.03, and energies are extrapolated to none. At each density, rigid molecules with extended chains were packed from random starts, the learned potential PET-MAD-S with D3 relaxed and varied the best of those, and DFT relaxed the lowest few. The free molecule is the lowest of up to four conformers, with its chain extended. A second search on the potential began from the lowest arrangements of the heads and their protons that it had found with ethyl tails.", "known_errors": "This kind of calculation missed our marks against measured monolayers, each of which was compared at its measured density, or else at the one with the lowest energy per molecule. For 33 layers the change of work function was off by 0.5 to 0.6 eV (69 to 87%, by the functional), mostly too negative, which is about as poor as guessing one value. Only 8 of those were measured from a clean face, and there rev-vdW-DF2 was off by 0.4 eV (56%). The tilts of 22 were off by 23° (109%), mostly too large. The thicknesses of 13 were off by 18%, and the densities of 18 by 19%, both mostly too small. The energies are unchecked. A second, harder search of 55 random layers found a packing over 0.1 eV lower for 3 of them, by up to 0.3 eV (16%). It moved their changes of work function, which depend strongly on the packing, by about 0.14 eV (12%) on average, and by up to 1.6 eV. Finer k-points moved 16 layers' energies by at most 0.02 eV (0.3% on average). The layer is a perfect crystal with at most three molecules in its cell, on a flat face. So small a cell can space the heads unevenly, which overstates a layer's crowding. A real layer has disordered chains, domains and pinholes, and may rebuild the face, as thiolates do on Cu, Ag and Au by binding adatoms. The search started from the stated form of the head, with acidic protons free to move, so another form may be lower. No barrier to forming the layer, or to its falling apart, was calculated. The energies leave out the entropy that a gas loses on binding, and any solvent, so they don't by themselves say which density forms. ", "face": {"name": "bare Mo(110)", "made": "The slab was cut from the bulk crystal, with 4 atomic layers. The lowest 2 are held at the bulk's places. It keeps the lattice constants of r²SCAN+rVV10, and was relaxed again in each layer's own cell."}, "molecule": {"formula": "C₁₁H₂₃O₃P", "smiles": "OP(=O)(O)CCCCCCCCCC=C", "R": "undec-10-enyl"}, "equation": "R–PO(OH)₂ → RPO₃H* + ½ H₂", "notation": "* marks what is on the face, and a negative energy is downhill from the clean face and the gas. A tilt is from the face's normal, and the thickness runs from the clean face's highest atom to each molecule's highest, both other than H, and is averaged over the cell's molecules. The change of work function is that of the vacuum level over the face, against that under the slab.", "layers": [{"molecules_per_nm²": 4.77, "area_per_molecule_Å²": 21.0, "molecules_in_the_cell": 1, "k_points": "9×10", "energy_of_the_equation_per_molecule_eV": {"rev-vdW-DF2": -3.7, "r²SCAN+rVV10": -3.96, "optB88-vdW": -4.16, "BEEF-vdW": -2.99}, "energy_per_area_in_rev-vdW-DF2_eV_per_nm²": -17.6, "change_of_work_function_eV": {"rev-vdW-DF2": -2.38, "r²SCAN+rVV10": -2.43, "optB88-vdW": -2.35, "BEEF-vdW": -2.2}, "work_function_of_the_clean_slab_eV": {"rev-vdW-DF2": 4.83, "r²SCAN+rVV10": 4.76, "optB88-vdW": 4.85, "BEEF-vdW": 4.79}, "tilt_of_each_tail_degrees": [33], "thickness_Å": 14.8, "gauche_bonds_within_the_cell's_tails": 0, "each_molecule's_bonds_to_the_face_Å": ["O–Mo 2.20, O–Mo 2.21, O–Mo 2.39"], "packings_relaxed_with_the_potential": 230, "DFT's_other_packings_above_it_eV_per_molecule": [0.11, 0.19]}, {"molecules_per_nm²": 4.09, "area_per_molecule_Å²": 24.5, "molecules_in_the_cell": 2, "k_points": "4×9", "energy_of_the_equation_per_molecule_eV": {"rev-vdW-DF2": -3.55, "r²SCAN+rVV10": -3.78, "optB88-vdW": -4.0, "BEEF-vdW": -2.92}, "energy_per_area_in_rev-vdW-DF2_eV_per_nm²": -14.5, "change_of_work_function_eV": {"rev-vdW-DF2": -2.29, "r²SCAN+rVV10": -2.36, "optB88-vdW": -2.26, "BEEF-vdW": -2.12}, "work_function_of_the_clean_slab_eV": {"rev-vdW-DF2": 4.83, "r²SCAN+rVV10": 4.77, "optB88-vdW": 4.86, "BEEF-vdW": 4.8}, "tilt_of_each_tail_degrees": [43, 45], "thickness_Å": 13.4, "gauche_bonds_within_the_cell's_tails": 0, "each_molecule's_bonds_to_the_face_Å": ["O–Mo 2.18, O–Mo 2.23, O–Mo 2.40", "O–Mo 2.16, O–Mo 2.19, O–Mo 2.54"], "packings_relaxed_with_the_potential": 238, "DFT's_other_packings_above_it_eV_per_molecule": [0.03, 0.07, 0.07, 0.08]}, {"molecules_per_nm²": 3.58, "area_per_molecule_Å²": 28.0, "molecules_in_the_cell": 1, "k_points": "8×8", "energy_of_the_equation_per_molecule_eV": {"rev-vdW-DF2": -3.48, "r²SCAN+rVV10": -3.7, "optB88-vdW": -3.94, "BEEF-vdW": -2.87}, "energy_per_area_in_rev-vdW-DF2_eV_per_nm²": -12.4, "change_of_work_function_eV": {"rev-vdW-DF2": -1.6, "r²SCAN+rVV10": -1.68, "optB88-vdW": -1.58, "BEEF-vdW": -1.47}, "work_function_of_the_clean_slab_eV": {"rev-vdW-DF2": 4.86, "r²SCAN+rVV10": 4.76, "optB88-vdW": 4.85, "BEEF-vdW": 4.79}, "tilt_of_each_tail_degrees": [52], "thickness_Å": 11.9, "gauche_bonds_within_the_cell's_tails": 0, "each_molecule's_bonds_to_the_face_Å": ["O–Mo 2.14, O–Mo 2.29, O–Mo 2.31"], "packings_relaxed_with_the_potential": 237, "DFT's_other_packings_above_it_eV_per_molecule": [0.01, 0.09, 0.09]}], "between_the_densities": {"molecules_per_nm²_with_the_lowest_energy_per_molecule": {"rev-vdW-DF2": 4.77, "r²SCAN+rVV10": 4.77, "optB88-vdW": 4.77, "BEEF-vdW": 4.77}, "one_density_is_within_0.05_eV_of_the_lowest_in_every_method": true, "energy_of_each_added_molecule_eV": {"from 3.58 to 4.09 per nm²": {"rev-vdW-DF2": -4.1, "r²SCAN+rVV10": -4.3, "optB88-vdW": -4.4, "BEEF-vdW": -3.2}, "from 4.09 to 4.77 per nm²": {"rev-vdW-DF2": -4.6, "r²SCAN+rVV10": -5.0, "optB88-vdW": -5.2, "BEEF-vdW": -3.4}}, "note": "An added molecule's energy is a small difference between two layers, which magnifies their errors several times."}, "structure_of_one_layer": {"molecules_per_nm²": 4.77, "cell_Å": [[0.908, 5.134, 0.0], [-3.63, 2.567, 0.0], [0.0, 0.0, 42.0]], "atoms_Å": ["Mo -2.72 3.85 1.00 held", "Mo -1.82 5.13 3.22 held", "Mo -1.82 1.28 5.44", "Mo -0.90 2.56 7.60", "Mo 0.00 3.85 1.00 held", "Mo 0.00 0.00 3.22 held", "Mo -2.72 3.85 5.46", "Mo -1.83 5.13 7.65", "Mo -1.82 1.28 1.00 held", "Mo -0.91 2.57 3.22 held", "Mo 0.00 3.85 5.45", "Mo 0.00 -0.00 7.60", "O -1.05 2.52 9.81", "P -2.06 3.53 10.34", "O -1.86 4.96 9.84", "O -3.51 2.90 9.97", "C -2.01 3.49 12.14", "C -0.71 4.06 12.74", "C -0.58 3.71 14.22", "C 0.69 4.25 14.88", "C 0.80 3.85 16.35", "C 2.06 4.39 17.04", "C 2.18 3.97 18.50", "C 3.43 4.53 19.19", "C 3.53 4.12 20.67", "C 4.74 4.70 21.34", "C 4.72 5.53 22.38", "H -4.22 3.64 10.04", "H -2.13 2.43 12.41", "H -2.89 4.02 12.53", "H 0.16 3.67 12.17", "H -0.69 5.16 12.59", "H -1.47 4.09 14.77", "H -0.61 2.61 14.34", "H 1.57 3.88 14.33", "H 0.71 5.35 14.79", "H -0.09 4.21 16.90", "H 0.78 2.75 16.44", "H 2.08 5.49 16.97", "H 2.96 4.04 16.48", "H 1.28 4.29 19.05", "H 2.20 2.86 18.57", "H 3.42 5.63 19.12", "H 4.33 4.20 18.65", "H 3.57 3.02 20.73", "H 2.62 4.44 21.20", "H 5.71 4.42 20.90", "H 3.77 5.84 22.84", "H 5.63 5.93 22.83"]}, "run_times": ["rev-vdW-DF2 relaxation of a molecule in VASP, with the learned potential PET-MAD-S choosing the steps, 3 runs (38 atoms): 414 to 546 s each on 32 vCPUs (AMD EPYC, Intel Xeon).", "single points of a molecule in VASP, in rev-vdW-DF2, optB88-vdW, BEEF-vdW (38 atoms): 464 s on 32 vCPUs (AMD EPYC).", "single points of a molecule in VASP, in r²SCAN+rVV10 (38 atoms): 563 s on 32 vCPUs (AMD EPYC).", "rev-vdW-DF2 relaxation of a molecule in VASP, with the learned potential PET-MAD-S choosing the steps (2 atoms): 160 s on 8 vCPUs (AMD EPYC).", "single points of a molecule in VASP, in rev-vdW-DF2, optB88-vdW, BEEF-vdW (2 atoms): 206 s on 8 vCPUs (AMD EPYC).", "single points of a molecule in VASP, in r²SCAN+rVV10 (2 atoms): 183 s on 8 vCPUs (AMD EPYC).", "search over packings with the learned potential PET-MAD-S and D3, 12 runs (24 to 53 atoms): 127 to 935 s each on 16 vCPUs (AMD EPYC, Intel Xeon).", "rev-vdW-DF2 relaxation in VASP, with the learned potential PET-MAD-S choosing the steps, 11 runs (12 to 49 atoms): 746 to 3,658 s each on 16 vCPUs (AMD EPYC, Intel Xeon).", "single points in VASP, in rev-vdW-DF2, optB88-vdW, BEEF-vdW, 6 runs (12 to 49 atoms): 2,271 to 5,576 s each on 16 vCPUs (AMD EPYC).", "single points in VASP, in r²SCAN+rVV10, 6 runs (12 to 102 atoms): 1,374 to 7,190 s each on 32 vCPUs (AMD EPYC, Intel Xeon).", "single points in VASP, in rev-vdW-DF2, with spin (49 atoms): 728 s on 16 vCPUs (AMD EPYC).", "search over packings with the learned potential PET-MAD-S and D3, 6 runs (52 to 102 atoms): 404 to 915 s each on 32 vCPUs (AMD EPYC, Intel Xeon).", "rev-vdW-DF2 relaxation in VASP, with the learned potential PET-MAD-S choosing the steps, 9 runs (53 to 102 atoms): 935 to 4,019 s each on 32 vCPUs (AMD EPYC, Intel Xeon).", "single points in VASP, in rev-vdW-DF2, optB88-vdW, BEEF-vdW, 4 runs (53 to 102 atoms): 2,221 to 6,217 s each on 32 vCPUs (AMD EPYC, Intel Xeon).", "single points in VASP, in rev-vdW-DF2, with spin, 2 runs (53 to 102 atoms): 507 to 1,985 s each on 32 vCPUs (Intel Xeon)."]}